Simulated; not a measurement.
{"series": "The size of Ag on a site of Ga in crystals with a gap, at the charge +1", "what_changes": "the host", "about": "These values are gathered from the members' own records, and the series may have further members that aren't given here. A pair of members is compared in the methods that have both. The methods disagree on it if two put it in opposite orders, each by more than any stated margin, and it's otherwise too close to tell if one is within that margin. Signs are counted likewise. A percentage is null where the mean size is within the margin. Agreement between methods doesn't show that they're right.", "quantities": [{"quantity": "the relaxation volume with the Fermi level tied to the conduction band's edge, in Å³", "methods_and_checks": ["Plane-wave PAW DFT, from supercells' stresses, with each method on its own lattice. Against measurements, and as a share of their mean size, HSE06 missed the volumes of 12 dopants in Si, Ge, GaAs and diamond by 20% on average, the pressure shifts of 16 levels in Si, Ge, GaAs and InP by 19%, and the traceless dipoles of 6 defects in Si and diamond by 26%, with every clear sign right. Most of those levels' shifts are largely the band's own. No other host was checked, and so no oxide or nitride."], "members": [{"member": "crystalline InGaZnO4 with Ga and Zn ordered", "HSE06": 12.7, "DD-r²SCAN": 13.1, "HSEsol": 11.4}, {"member": "β-Ga2O3", "HSE06": 12.0, "DD-r²SCAN": 11.7, "r²SCAN": 12.1}], "agreement": {"margin": 0.7, "all methods": {"on_each_member's_sign": {"agree": 2, "disagree": 0}, "on_each_pair's_order": {"agree": 0, "disagree": 0, "too_close_to_tell": 1}}, "DD-r²SCAN against HSE06": {"on_each_member's_sign": {"agree": 2, "disagree": 0}, "on_each_pair's_order": {"agree": 0, "disagree": 0, "too_close_to_tell": 1}, "mean_difference": 0.05, "mean_absolute_difference_as_percent_of_the_mean_size": 2.8, "mean_absolute_difference_in_changes_between_members_as_percent_of_their_mean_size": null}}}]}